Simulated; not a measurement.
{"formula": "SrY4Si3O13", "space_group": "P6_3", "property": "Raman spectrum", "method": {"name": "harmonic modes at Γ, from force constants, Born charges and Raman tensors by perturbation theory in r²SCAN, with Placzek's formula for a powder's areas at 532 nm and 300 K, off resonance", "program": "The DFT code, with our own scripts for the modes, their symmetries and their areas", "known_error": "In our tests on 40 insulators, half of 110 measured Raman lines were met within 1.4%, and nine in ten within 7%; the line of largest area was the one that is measured strongest in 8 of 10 crystals (whose spectra we took from memory), and no efficiency was set against a measured one."}, "notes": ["Strongest means of largest area. Widths aren't calculated, and a narrow line may stand taller.", "A mode whose frequency is imaginary or zero has no Raman strength.", "Only a few kinds of bond are examined in naming a mode's motion, so it may also stretch others.", "Polar modes are given at their transverse frequencies, with only the Raman area that is scattered within about 15 cm⁻¹ of those. Their longitudinal and oblique waves scatter at other frequencies, and are left out of the lines, the total and the shares.", "A negative frequency is an imaginary one.", "Stability away from Γ wasn't calculated.", "The remaining notes are on the crystal's structure and ground state.", "The gap in r²SCAN is typically 20 to 30% too narrow, by our tests."], "caution": "Some of these results are doubtful; see the notes after them.", "structure": {"cell": {"a": 9.363, "c": 6.901}, "sites": [["Sr", "2b", "1/3", "2/3", -0.0001], ["Y", "2b", "1/3", "2/3", 0.5007], ["Y", "6c", 0.0052, 0.2368, 0.752], ["Si", "6c", 0.0254, 0.3932, 0.2482], ["O", "2a", 0, 0, 0.2385], ["O", "6c", 0.0796, 0.3227, 0.4335], ["O", "6c", 0.0994, 0.3447, 0.0618], ["O", "6c", 0.1171, 0.5929, 0.2739], ["O", "6c", 0.1726, 0.6944, 0.7284]], "relaxed_in": "r²SCAN", "starting_structure": "a guess, made by putting other elements into another crystal's structure, and relaxing or resizing it with learned potentials"}, "values": {"lines_allowed_by_symmetry": 61, "strongest_line_cm-1": 860, "strongest_line_percent_of_area": 18, "strongest_line_efficiency_1e-9_per_cm_per_sr": 32, "total_efficiency_1e-9_per_cm_per_sr": 180, "lines": [{"frequency_cm-1": -12, "symmetry": "E1", "area_percent_of_strongest": null, "kinetic_energy_and_motion": "Y 47%, O 43%"}, {"frequency_cm-1": 80, "symmetry": "E2", "area_percent_of_strongest": 4, "kinetic_energy_and_motion": "Y 63%, O 31%"}, {"frequency_cm-1": 118, "symmetry": "E2", "area_percent_of_strongest": 3, "kinetic_energy_and_motion": "Sr 60%, Y 27%"}, {"frequency_cm-1": 118, "symmetry": "E1", "area_percent_of_strongest": 3, "kinetic_energy_and_motion": "Y 39%, Sr 36%, O 18%"}, {"frequency_cm-1": 123, "symmetry": "E1", "area_percent_of_strongest": 6, "kinetic_energy_and_motion": "Y 69%, Sr 18%"}, {"frequency_cm-1": 130, "symmetry": "A", "area_percent_of_strongest": "<1", "kinetic_energy_and_motion": "O 77%, Y 19%"}, {"frequency_cm-1": 132, "symmetry": "E2", "area_percent_of_strongest": 5, "kinetic_energy_and_motion": "Y 78%"}, {"frequency_cm-1": 140, "symmetry": "A", "area_percent_of_strongest": 14, "kinetic_energy_and_motion": "Y 75%"}, {"frequency_cm-1": 145, "symmetry": "A", "area_percent_of_strongest": 6, "kinetic_energy_and_motion": "Y 68%, O 15%"}, {"frequency_cm-1": 149, "symmetry": "E2", "area_percent_of_strongest": "<1", "kinetic_energy_and_motion": "Y 68%, O 19%"}, {"frequency_cm-1": 178, "symmetry": "E1", "area_percent_of_strongest": 2, "kinetic_energy_and_motion": "O 49%, Y 33%, Sr 16%"}, {"frequency_cm-1": 181, "symmetry": "E2", "area_percent_of_strongest": 3, "kinetic_energy_and_motion": "Y 39%, O 32%, Sr 21%"}, {"frequency_cm-1": 192, "symmetry": "A", "area_percent_of_strongest": 1, "kinetic_energy_and_motion": "O 48%, Y 28%"}, {"frequency_cm-1": 194, "symmetry": "E1", "area_percent_of_strongest": 4, "kinetic_energy_and_motion": "Y 79%, O 18%"}, {"frequency_cm-1": 217, "symmetry": "E1", "area_percent_of_strongest": 3, "kinetic_energy_and_motion": "O 60%, Y 29%; stretches Y–O"}, {"frequency_cm-1": 218, "symmetry": "E2", "area_percent_of_strongest": 2, "kinetic_energy_and_motion": "O 52%, Y 39%; stretches Y–O"}, {"frequency_cm-1": 221, "symmetry": "A", "area_percent_of_strongest": 17, "kinetic_energy_and_motion": "Y 53%, Sr 24%, O 19%"}, {"frequency_cm-1": 225, "symmetry": "A", "area_percent_of_strongest": 9, "kinetic_energy_and_motion": "O 86%"}, {"frequency_cm-1": 235, "symmetry": "E2", "area_percent_of_strongest": 9, "kinetic_energy_and_motion": "O 59%, Y 30%"}, {"frequency_cm-1": 240, "symmetry": "A", "area_percent_of_strongest": 4, "kinetic_energy_and_motion": "O 54%, Y 18%, Si 17%; stretches Y–O"}, {"frequency_cm-1": 246, "symmetry": "E1", "area_percent_of_strongest": 10, "kinetic_energy_and_motion": "O 60%, Si 23%; shifts SiO₄ groups"}, {"frequency_cm-1": 248, "symmetry": "E2", "area_percent_of_strongest": 3, "kinetic_energy_and_motion": "O 87%; turns SiO₄ groups"}, {"frequency_cm-1": 253, "symmetry": "A", "area_percent_of_strongest": 4, "kinetic_energy_and_motion": "O 61%, Y 20%, Si 19%; stretches Y–O"}, {"frequency_cm-1": 262, "symmetry": "E1", "area_percent_of_strongest": 3, "kinetic_energy_and_motion": "O 64%, Y 24%; stretches Y–O"}, {"frequency_cm-1": 264, "symmetry": "E2", "area_percent_of_strongest": 3, "kinetic_energy_and_motion": "O 68%, Si 17%, Y 15%; shifts SiO₄ groups"}, {"frequency_cm-1": 270, "symmetry": "A", "area_percent_of_strongest": 18, "kinetic_energy_and_motion": "O 50%, Y 24%; stretches Y–O"}, {"frequency_cm-1": 278, "symmetry": "E1", "area_percent_of_strongest": "<1", "kinetic_energy_and_motion": "O 76%; stretches Y–O"}, {"frequency_cm-1": 283, "symmetry": "E2", "area_percent_of_strongest": 6, "kinetic_energy_and_motion": "O 60%, Si 22%, Y 16%; shifts SiO₄ groups"}, {"frequency_cm-1": 306, "symmetry": "E2", "area_percent_of_strongest": 6, "kinetic_energy_and_motion": "O 90%; turns SiO₄ groups"}, {"frequency_cm-1": 306, "symmetry": "A", "area_percent_of_strongest": 9, "kinetic_energy_and_motion": "O 67%, Y 26%"}, {"frequency_cm-1": 323, "symmetry": "E1", "area_percent_of_strongest": 68, "kinetic_energy_and_motion": "O 93%; turns SiO₄ groups"}, {"frequency_cm-1": 332, "symmetry": "A", "area_percent_of_strongest": 2, "kinetic_energy_and_motion": "O 96%; turns SiO₄ groups"}, {"frequency_cm-1": 393, "symmetry": "E2", "area_percent_of_strongest": 18, "kinetic_energy_and_motion": "O 94%; bends SiO₄ groups"}, {"frequency_cm-1": 395, "symmetry": "E1", "area_percent_of_strongest": 22, "kinetic_energy_and_motion": "O 96%; bends SiO₄ groups"}, {"frequency_cm-1": 408, "symmetry": "A", "area_percent_of_strongest": 6, "kinetic_energy_and_motion": "O 95%; bends SiO₄ groups"}, {"frequency_cm-1": 416, "symmetry": "E2", "area_percent_of_strongest": 41, "kinetic_energy_and_motion": "O 97%; bends SiO₄ groups"}, {"frequency_cm-1": 430, "symmetry": "E1", "area_percent_of_strongest": 3, "kinetic_energy_and_motion": "O 97%; bends SiO₄ groups"}, {"frequency_cm-1": 447, "symmetry": "E2", "area_percent_of_strongest": 56, "kinetic_energy_and_motion": "O 86%; stretches Y–O"}, {"frequency_cm-1": 462, "symmetry": "A", "area_percent_of_strongest": 4, "kinetic_energy_and_motion": "O 92%; bends SiO₄ groups"}, {"frequency_cm-1": 469, "symmetry": "E1", "area_percent_of_strongest": 2, "kinetic_energy_and_motion": "O 79%, Si 20%; bends SiO₄ groups"}, {"frequency_cm-1": 491, "symmetry": "E2", "area_percent_of_strongest": "<1", "kinetic_energy_and_motion": "O 78%, Si 21%; bends SiO₄ groups"}, {"frequency_cm-1": 498, "symmetry": "A", "area_percent_of_strongest": "<1", "kinetic_energy_and_motion": "O 78%, Si 22%; bends SiO₄ groups"}, {"frequency_cm-1": 524, "symmetry": "E1", "area_percent_of_strongest": "<1", "kinetic_energy_and_motion": "O 78%, Si 20%; bends SiO₄ groups"}, {"frequency_cm-1": 525, "symmetry": "E2", "area_percent_of_strongest": 1, "kinetic_energy_and_motion": "O 73%, Si 25%; bends SiO₄ groups"}, {"frequency_cm-1": 528, "symmetry": "E1", "area_percent_of_strongest": 2, "kinetic_energy_and_motion": "O 78%, Si 22%; bends SiO₄ groups"}, {"frequency_cm-1": 538, "symmetry": "A", "area_percent_of_strongest": 22, "kinetic_energy_and_motion": "O 76%, Si 20%; bends SiO₄ groups"}, {"frequency_cm-1": 549, "symmetry": "E1", "area_percent_of_strongest": 1, "kinetic_energy_and_motion": "O 83%, Si 15%; bends SiO₄ groups"}, {"frequency_cm-1": 553, "symmetry": "A", "area_percent_of_strongest": "<1", "kinetic_energy_and_motion": "O 71%, Si 27%; bends SiO₄ groups"}, {"frequency_cm-1": 582, "symmetry": "E2", "area_percent_of_strongest": 1, "kinetic_energy_and_motion": "O 83%; bends SiO₄ groups"}, {"frequency_cm-1": 860, "symmetry": "A", "area_percent_of_strongest": 100, "kinetic_energy_and_motion": "O 96%; stretches Si–O"}, {"frequency_cm-1": 867, "symmetry": "E1", "area_percent_of_strongest": "<1", "kinetic_energy_and_motion": "O 100%; stretches Si–O symmetrically"}, {"frequency_cm-1": 871, "symmetry": "E2", "area_percent_of_strongest": "<1", "kinetic_energy_and_motion": "O 98%; stretches Si–O symmetrically"}, {"frequency_cm-1": 890, "symmetry": "A", "area_percent_of_strongest": 2, "kinetic_energy_and_motion": "O 62%, Si 38%; stretches Si–O antisymmetrically"}, {"frequency_cm-1": 897, "symmetry": "E1", "area_percent_of_strongest": 7, "kinetic_energy_and_motion": "O 59%, Si 41%; stretches Si–O antisymmetrically"}, {"frequency_cm-1": 904, "symmetry": "E2", "area_percent_of_strongest": "<1", "kinetic_energy_and_motion": "O 59%, Si 41%; stretches Si–O antisymmetrically"}, {"frequency_cm-1": 925, "symmetry": "E2", "area_percent_of_strongest": 1, "kinetic_energy_and_motion": "O 58%, Si 42%; stretches Si–O antisymmetrically"}, {"frequency_cm-1": 935, "symmetry": "E1", "area_percent_of_strongest": 2, "kinetic_energy_and_motion": "O 57%, Si 43%; stretches Si–O antisymmetrically"}, {"frequency_cm-1": 937, "symmetry": "A", "area_percent_of_strongest": 24, "kinetic_energy_and_motion": "O 58%, Si 42%; stretches Si–O antisymmetrically"}, {"frequency_cm-1": 958, "symmetry": "E2", "area_percent_of_strongest": 7, "kinetic_energy_and_motion": "O 56%, Si 44%; stretches Si–O antisymmetrically"}, {"frequency_cm-1": 972, "symmetry": "E1", "area_percent_of_strongest": 4, "kinetic_energy_and_motion": "O 55%, Si 44%; stretches Si–O antisymmetrically"}, {"frequency_cm-1": 980, "symmetry": "A", "area_percent_of_strongest": 4, "kinetic_energy_and_motion": "O 59%, Si 41%; stretches Si–O antisymmetrically"}], "optical_modes_by_where_symmetry_allows_them": {"Raman": "21E2", "Raman and infrared": "20A + 20E1", "neither Raman nor infrared": "21B"}, "mean_electronic_permittivity": 3.39}, "ground_state": {"method": "r²SCAN", "program": "dft", "energy_above_hull_meV_per_atom": 0, "magnetic_order": "none"}, "notes_on_the_results": {"notes": ["The line at 323 cm⁻¹ is 68% as strong as the strongest, so the calculation's error could make them change places.", "In the vibration at 860 cm⁻¹, with the largest move of an atom taken as 0.1 Å, the first-order changes of length include +0.04 to +0.12 Å for Si–O (1.61 to 1.63 Å long), −0.06 to 0.00 Å for Y–O (2.20 to 2.59 Å long, and changing most at 2.39) and −0.03 to 0.00 Å for Sr–O (2.50 to 2.73 Å long, and changing most at 2.50).", "For the three strongest lines, the sites with at least 15% of the kinetic energy are: O4 (42%), O3 (24%) and O5 (17%) in the A line at 860 cm⁻¹; O2 (35%), O3 (35%) and O5 (20%) in the E1 line at 323 cm⁻¹; O1 (68%) in the E2 line at 447 cm⁻¹. An element's sites are numbered in the structure's order.", "The lowest frequency is too near zero to tell whether the crystal would distort, since for such a vibration a real one under 24 cm⁻¹ can't be told from an imaginary one."]}, "run_times": {"this_property": ["r²SCAN DFPT Γ-point phonons, permittivity and Born charges with their ground state (42 atoms, 36 k-points, further k-points of its own for the field's response): 2.4 min on 16 vCPUs (AMD EPYC).", "r²SCAN DFPT Raman tensors and χ⁽²⁾ with their ground state (42 atoms, 12 k-points, further k-points of its own for the field's response): 2.8 min on 16 vCPUs (Intel Xeon).", "Together these used 84 vCPU-minutes."]}}